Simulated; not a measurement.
{"property": "segregation of a dopant, solute or vacancy to a planar fault", "host": "Ir", "host_structure": "fcc", "fault": "intrinsic stacking fault on (1 1 1)", "guest": "interstitial O", "series": ["Interstitials at the intrinsic stacking fault on (1 1 1) in fcc Ir"], "definition": "A segregation energy is that of the cell with the guest at a site, less that with it at the reference, 9.4 Å from the fault's middle. A negative one means that the fault binds the guest.", "method": "r²SCAN, with plane waves and PAW, in a fixed periodic cell of 132 sites, in which the faults lie 24 Å apart and the guest 9.4 Å from its images. The learned potential PET-MAD, which knows no charge, relaxed 11 starts, in the empty spheres near the fault and far from it. r²SCAN relaxed every atom from 5 starts, among them the potential's lowest forms, keeping each start's symmetry. The plane waves faded out smoothly about a cutoff of 570 eV, with Gaussian smearing of 0.2 eV, and energies are taken to zero width. It was relaxed on 4×4×1 k-points, and its energy is on 7×7×2. The DFT code's search for lower electronic states ran on each final structure, on the coarser mesh, and included magnetic ones. PBEsol and RPBE repeated the main sites as single points on r²SCAN's structures, at 510 and 510 eV. The structures were scaled by 0.996 for PBEsol and 1.011 for RPBE, which brings the pure host to that functional's own volume. There is no spin–orbit coupling, and no vibration or temperature. Neighbours are listed out to 3.32 Å, or to 1.22 times the nearest one's distance if that is more.", "known_errors": "These segregation energies haven't been checked against measurements. Wider or longer cells, or denser k-meshes, moved the energies of ten substitutional solutes in nonmagnetic elemental metals by 0.005 eV (5%) on average, and at most by 0.02. Larger cells weren't tried in compounds. A search with three times the starts and no symmetry changed one of 13 cases drawn at random, none of them an interstitial, by over 0.01 eV. That was Ni in TiN, by 0.06, which can leave its site in several directions. A metal's expansion is an estimate, corrected by the finer mesh's stress and a guessed stiffness, and can differ by 0.05 Å from its relaxed structure's.", "segregation_energy_on_the_lowest_site_found_in_the_fault's_own_layers_eV": {"r2SCAN": -0.065, "PBEsol": -0.047, "RPBE": -0.051}, "agreement": "The methods agree on the sign. They span 0.018, or 33% of their mean size.", "sites": [{"height_ang": 0.51, "segregation_energy_eV": {"r2SCAN": 0.547}, "r2SCAN": {"neighbours_ang": "4 Ir at 1.948, 1 Ir at 2.870, 9 Ir at 3.176", "bader_charge_e": -0.94, "segregation_on_the_coarser_mesh_eV": 0.597}}, {"height_ang": 1.72, "segregation_energy_eV": {"r2SCAN": 0.656}, "r2SCAN": {"neighbours_ang": "1 Ir at 1.933, 3 Ir at 1.950, 1 Ir at 2.869, 6 Ir at 3.168, 3 Ir at 3.174", "bader_charge_e": -0.94, "segregation_on_the_coarser_mesh_eV": 0.682}}, {"height_ang": 2.73, "segregation_energy_eV": {"r2SCAN": -0.065, "PBEsol": -0.047, "RPBE": -0.051}, "r2SCAN": {"neighbours_ang": "4 Ir at 1.950, 6 Ir at 3.154, 3 Ir at 3.183, 3 Ir at 3.240", "bader_charge_e": -0.95, "segregation_on_the_coarser_mesh_eV": -0.023}}, {"height_ang": 3.91, "segregation_energy_eV": {"r2SCAN": 0.038}, "r2SCAN": {"neighbours_ang": "1 Ir at 1.938, 3 Ir at 1.946, 6 Ir at 3.177, 3 Ir at 3.185, 3 Ir at 3.214", "bader_charge_e": -0.95, "segregation_on_the_coarser_mesh_eV": 0.068}}, {"height_ang": 9.42, "role": "the reference", "stands_at_eV": 0.0, "r2SCAN": {"neighbours_ang": "4 Ir at 1.944, 9 Ir at 3.183, 3 Ir at 3.210", "bader_charge_e": -0.95}}], "relaxation_volume_at_the_reference_from_the_cell's_pressure_r2SCAN_ang3": 11.5, "clean_fault_r2SCAN": {"energy_mJ_per_m2": 437, "expansion_along_the_normal_ang": 0.01, "volume_for_each_site_ang3": 14.22}, "perfect_crystal_r2SCAN": {"space_group": "Fm-3m (225)", "unstrained_cell_to_which_the_indices_refer": {"a_ang": 3.845, "b_ang": 3.845, "c_ang": 3.845, "alpha": 90.0, "beta": 90.0, "gamma": 90.0}, "bulk_modulus_at_fixed_shape_and_sites_GPa": 377}, "structures_r2SCAN": {"about": "The atoms are those nearest the guest, in Å from it, with z along the fault's normal.", "cell_ang": [[8.157, -4.709, 0.0], [0.0, 9.419, 0.0], [0.0, 0.0, 24.431]], "at_a_height_of_2.73_ang": ["O 0.000 0.000 0.000", "Ir -1.577 -0.911 0.696", "Ir 0.000 1.821 0.696", "Ir 1.577 -0.911 0.696", "Ir 0.000 0.000 -1.951", "Ir 1.352 2.348 -1.614", "Ir 2.709 -0.004 -1.614", "Ir -1.358 -2.345 -1.614", "Ir 1.358 -2.345 -1.614", "Ir -2.709 -0.004 -1.614", "Ir -1.352 2.348 -1.614", "Ir 2.705 1.561 0.615", "Ir 0.000 -3.123 0.615", "Ir -2.705 1.561 0.615", "Ir -1.357 0.784 2.836", "Ir 0.000 -1.567 2.836", "Ir 1.357 0.784 2.836", "Ir -1.380 3.968 0.623", "Ir 2.747 -3.179 0.623", "Ir -1.421 -0.820 -3.928", "Ir 0.000 1.640 -3.928", "Ir 1.421 -0.820 -3.928", "Ir -2.749 -1.587 2.883", "Ir 2.749 -1.587 2.883", "Ir 0.000 3.174 2.883", "Ir 4.071 2.350 -1.607", "Ir 0.000 -4.700 -1.607", "Ir -4.071 2.350 -1.607", "Ir 2.713 1.566 -3.860", "Ir 0.000 -3.132 -3.860"], "at_the_reference": ["O 0.000 0.000 0.000", "Ir 0.000 0.000 -1.942", "Ir -1.582 -0.914 0.665", "Ir 0.000 1.827 0.665", "Ir 1.582 -0.914 0.665", "Ir 2.711 1.565 0.575", "Ir 0.000 -3.130 0.575", "Ir -2.711 1.565 0.575", "Ir 1.354 2.354 -1.660", "Ir 2.716 -0.005 -1.660", "Ir -1.362 -2.350 -1.660", "Ir 1.362 -2.350 -1.660", "Ir -2.716 -0.005 -1.660", "Ir -1.354 2.354 -1.660", "Ir -1.359 0.785 2.800", "Ir 0.000 -1.569 2.800", "Ir 1.359 0.785 2.800", "Ir -1.382 3.968 0.576", "Ir 2.745 -3.181 0.576", "Ir -1.394 0.805 -3.939", "Ir 0.000 -1.610 -3.939", "Ir 1.394 0.805 -3.939", "Ir -2.745 -1.585 2.851", "Ir 2.745 -1.585 2.851", "Ir 0.000 3.170 2.851", "Ir 4.071 2.350 -1.658", "Ir 0.000 -4.700 -1.658", "Ir -4.071 2.350 -1.658", "Ir -2.723 -1.572 -3.885", "Ir 2.723 -1.572 -3.885"]}, "run_times": ["r²SCAN relaxation of the perfect crystal, in the DFT code (1 atoms): 14 s on 8 vCPUs (AMD EPYC).", "r²SCAN relaxation of a fault, with single points of it and of the perfect crystal, in the DFT code, in which at least one calculation stopped for want of memory (11 atoms): 489 s on 16 vCPUs (AMD EPYC).", "a search of a guest's sites and forms on the learned potential PET-MAD (132 atoms): 146 s on 16 vCPUs (AMD EPYC).", "r²SCAN runs of the wide cell without a guest, in the DFT code, 2 runs (132 atoms): 149 to 470 s each on 16 vCPUs (AMD EPYC, Intel Xeon).", "r²SCAN relaxation and single point of a guest at one site, in the DFT code, 5 runs (133 atoms): 2,673 to 4,060 s each on 16 vCPUs (AMD EPYC, Intel Xeon).", "PBEsol search for the perfect crystal's volume, in the DFT code (1 atoms): 5 s on 8 vCPUs (AMD EPYC).", "PBEsol single points on r²SCAN's structures, in the DFT code, 2 runs (133 atoms): 1,169 to 1,178 s each on 16 vCPUs (AMD EPYC).", "RPBE search for the perfect crystal's volume, in the DFT code (1 atoms): 4 s on 8 vCPUs (AMD EPYC).", "RPBE single points on r²SCAN's structures, in the DFT code, 2 runs (133 atoms): 1,231 to 1,243 s each on 16 vCPUs (AMD EPYC)."]}